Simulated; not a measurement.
{"formula": "Ba5WN5", "space_group": "C2/m", "property": "Bader charges", "method": {"name": "r²SCAN+rVV10, with Bader's analysis of the density", "program": "our DFT code", "known_error": "In our tests on over 100 crystals, our DFT code's and VASP's mean charges of an element differed by 0.01 e in the median, and by about 0.3 e at most, in perchlorates, where our DFT code's match a calculation with all the electrons."}, "notes": ["Sites are numbered by element in the order of the structure's list, and are given only where an element's atoms differ by 0.05 e or more.", "A Bader charge is not an oxidation state: in a salt it's usually smaller, and in an alloy it also counts how the atoms share the space.", "Our own script averages the atoms' charges, and gives any maximum of the density on a bond between two like atoms of a non-metal or metalloid to those atoms.", "The values leave out spin–orbit coupling."], "caution": "The crystal's structure or ground state is in some doubt; see the notes after the results.", "structure": {"cell": {"a": 10.713, "b": 12.099, "c": 9.423, "beta": 111.06}, "sites": [["Ba", "4i", 0.0804, 0, 0.2054], ["Ba", "4i", 0.3322, 0, 0.0063], ["Ba", "4i", 0.3906, 0, 0.6176], ["Ba", "8j", 0.1689, 0.2685, 0.7493], ["W", "4g", 0, 0.2427, 0], ["N", "4i", 0.3458, 0, 0.3092], ["N", "8j", 0.0636, 0.3312, 0.174], ["N", "8j", 0.1361, 0.15, 0.99]], "relaxed_in": "r²SCAN+rVV10", "starting_structure": "a guess, made by putting other elements into another crystal's structure, and relaxing or resizing it with learned potentials"}, "values": {"mean_charges_e": {"Ba": 1.28, "W": 2.24, "N": -1.67}, "charges_of_unlike_sites_e": {"Ba1": 1.24, "Ba2": 1.37, "Ba3": 1.25, "Ba4": 1.28, "N1": -1.81, "N2": -1.65, "N3": -1.61}, "mean_basin_volumes_Å3": {"Ba": 32.5, "W": 12.1, "N": 19.3}, "electrons_outside_the_atoms_per_formula_unit": 0.32}, "ground_state": {"method": "r²SCAN+rVV10", "program": "our DFT code", "energy_above_hull_meV_per_atom": 3, "magnetic_order": "none"}, "notes_on_the_results": {"notes": ["The density has maxima away from the nuclei, whose 0.32 electrons per formula unit belong to no atom.", "The basins leave out 5% of the cell, where the density is under 0.001 electrons per bohr³ or belongs to no atom.", "The remaining notes are on the crystal's structure and ground state.", "In r²SCAN+rVV10, a gap as narrow as this crystal's is often half the real one, or less."]}, "run_times": {"this_property": ["Our DFT code, r²SCAN+rVV10 single point with Bader charges (22 atoms, 84 k-points): 32 s on 16 vCPUs (AMD EPYC)."]}}